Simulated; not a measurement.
{"property": "local vibrational modes of a defect", "host": "zinc-blende ZnTe", "formula": "ZnTe", "defect": "Cl on a site of Te paired with P on a site of Te", "symbol": "Cl_Te–P_Te", "charge": "0", "space_group_of_the_host": "F-43m", "series": ["Local modes of P on a site of Te paired with another defect, in zinc-blende ZnTe", "Local modes of Cl_Te–P_Te in zinc-blende ZnTe, by charge", "Local modes of Cl_Te–P_Te(0) across hosts"], "method": "Every value is calculated by DFT, and not measured, in the plane-wave PAW program VASP 6.6.1, and is in the meta-GGA r²SCAN unless it's under another method's name. The cell has 64 sites, on the lattice of r²SCAN in our DFT code, with a shifted 2×2×2 k-mesh, a cutoff of 500 eV and the PAW files Cl_GW, P_GW, Te_GW and Zn_GW. Each run began with a rough one in PBEsol. The form and spin that it starts from were the lowest at this charge in HSE06, in a search of many sites, shapes and spins in our DFT code, on an earlier build, in which this charge is stable for some Fermi levels. That leaves out states whose carrier spreads into the host's bands. Such a search misses a lower form in about 4% of cases. r²SCAN relaxed that start, and moved each light atom (P#2 and Cl#1) by ±0.02 Å along three axes. The other force constants began as the perfect supercell's in r²SCAN, with guessed springs for new bonds. Those that a local mode needs were then calculated, by further moves along it, until at least 95% of it lay along calculated moves. That analysis is by our own code. To compare methods, r²SCAN, the screened hybrid HSE06 and the GGAs PBEsol and RPBE were each set to relax the defect in a cell of 64 sites with one k-point, and to move it there along the highest of those modes, up to three (only the highest of a degenerate set), allowing for a small change in their shape. All keep that one lattice. Each method's own would change its values. There is no dispersion term, spin–orbit coupling, temperature or zero-point expansion of the lattice.", "lab_check": "For modes of heavier atoms, r²SCAN passed a check against 45 measured lines in semiconductors, with none in an oxide. It found no mode for one. Its harmonic values of the rest were 2.0% off on average and 9% at worst, and its changes between defects in one host were 8% off, with the right sign in 269 of the 270 that were over 3%. HSE06 was about 2% off, and PBEsol and RPBE 3 to 4% too low. Over both H and heavier atoms, 45 isotope shifts were 4.6% off. Most of the measured lines were read in abstracts, reviews and tables, and no mode in a gap of the host's bands was among them.", "known_error": "No larger cell was tried in this host. In silicon, a cell of this size with this k-mesh mostly gave wavenumbers up to 3% lower than one of 216 sites, and another structure for H beside Pt or Ag. Harder PAW files at 950 eV changed 115 defects' modes by 0.5% on average and 7% at most. Moving every atom changed three defects' by at most 0.2%. A mode near a band's edge can count as local in one cell and not in another, and one can be missed if it's weakly localised, above all in a gap, or if it lies mostly on a displaced neighbour. Under 1,000 cm⁻¹ HSE06's values, which come from its forces, are now and then rough. ", "definitions": "A local mode here lies outside the perfect crystal's phonon bands (over 1% above their top, or in a gap and 2.5% clear of them), and has at least 30% of its kinetic energy on the light atoms and their neighbours. The defect's other atoms may have modes of their own, which are given apart, and only where they were calculated and lie over 2% above the bands. The point group is that of the atoms within about 3 Å of the defect, to 0.05 Å. Modes that it makes degenerate are given as one, at their mean, since the cell's shape and its k-points can split them, and can lower the point group too. Wavenumbers are harmonic unless they're called anharmonic, and are for each element's commonest isotope. Whether a mode shows in infrared absorption or Raman scattering isn't calculated. A light atom's force constants and own wavenumbers are with every other atom held, along its three principal axes, and aren't lines of a spectrum. Its quartiles are those of the wavenumbers among which its kinetic energy along that axis is shared once all atoms move. Inside the host's bands these are rough, since they rest mostly on the perfect crystal's force constants, and are no sharp lines. A small v is a vacancy.", "structure_in_r²SCAN": {"shape": "One Cl lies 0.30 Å from a 4-fold site of Te, with 3 Zn at 2.56 to 2.61 Å. One P lies on a 4-fold site of Te, with 4 Zn at 2.28 to 2.34 Å. Those two atoms are 4.65 Å apart.", "point_group": "Cs", "atoms_Å": {"Cl#1": "0.000 0.000 0.000", "P#2": "3.284 0.149 -3.287", "Zn#3": "2.162 1.782 -2.162", "Zn#4": "1.890 -1.158 -4.615", "Zn#5": "4.614 -1.158 -1.894", "Zn#6": "4.626 1.513 -4.629", "Zn#7": "-1.384 1.658 1.382", "Zn#8": "1.706 -1.407 1.380", "Zn#9": "-1.385 -1.411 -1.711", "Te#10": "6.268 3.194 -3.266", "Te#11": "0.236 -2.810 -3.229", "Te#12": "3.217 -2.848 -6.263", "Te#13": "3.266 3.195 -6.271"}, "largest_force_left_eV/Å": 0.009}, "electrons_in_r²SCAN": {"net_spin_μB": 0, "least_gap_within_one_spin_at_the_k_point_eV": 2.31, "energies_of_other_net_spins_above_it_unrelaxed_with_64_sites_and_one_k_point_eV": {"2 μB": 2.38}}, "top_of_the_host's_phonon_bands_in_r²SCAN": "204 cm⁻¹, from the force constants of a perfect cell of 216 sites. Those lack the long-range field of the longest longitudinal optical waves, which may lie higher, or in a gap. Without that field a gap among the optical bands can also close, and a mode in it then isn't listed.", "local_modes": [{"r²SCAN_wavenumber_cm⁻¹": 372, "degeneracy": 1, "lies": "83% above the host's phonon bands", "motion": "It mainly stretches Zn#3–P#2.", "shares_of_its_kinetic_energy": {"P#2": 0.79, "Zn#3": 0.16, "Zn#4": 0.02, "Zn#5": 0.02}, "moves_for_a_longest_of_1": {"P#2": "0.26 -0.93 -0.26", "Zn#3": "-0.14 0.24 0.14", "Zn#4": "0.06 0.07 0.07", "Zn#5": "-0.07 0.07 -0.06", "Zn#6": "0.03 0.05 -0.03"}, "changes_of_bonds_with_those_moves": {"P#2–Zn#3": 1.23, "P#2–Zn#4": -0.63, "P#2–Zn#5": -0.63, "P#2–Zn#6": 0.3}, "direction_of_P#2's_move": "22° from a ⟨100⟩ direction", "by_method_with_64_sites_and_one_k_point_cm⁻¹": {"r²SCAN": 372, "HSE06": 374, "PBEsol": 363, "RPBE": 369}, "methods'_range_as_%_of_their_mean": 2.8}, {"r²SCAN_wavenumber_cm⁻¹": 347, "degeneracy": 1, "lies": "70% above the host's phonon bands", "shares_of_its_kinetic_energy": {"P#2": 0.81, "Zn#4": 0.09, "Zn#5": 0.09}, "moves_for_a_longest_of_1": {"P#2": "0.71 0.00 0.71", "Zn#4": "-0.15 -0.12 -0.14", "Zn#5": "-0.14 0.12 -0.15"}, "changes_of_bonds_with_those_moves": {"P#2–Zn#4": 1.06, "P#2–Zn#5": -1.06}, "direction_of_P#2's_move": "0° from a ⟨110⟩ direction", "by_method_with_64_sites_and_one_k_point_cm⁻¹": {"r²SCAN": 346, "HSE06": 348, "PBEsol": 335, "RPBE": 346}, "methods'_range_as_%_of_their_mean": 3.9}, {"r²SCAN_wavenumber_cm⁻¹": 322, "degeneracy": 1, "lies": "58% above the host's phonon bands", "motion": "It mainly stretches Zn#6–P#2.", "shares_of_its_kinetic_energy": {"P#2": 0.77, "Zn#6": 0.16, "Zn#3": 0.05}, "moves_for_a_longest_of_1": {"P#2": "-0.65 -0.40 0.65", "Zn#3": "0.09 -0.11 -0.09", "Zn#4": "0.06 0.05 0.03", "Zn#5": "-0.03 0.05 -0.06", "Zn#6": "0.18 0.18 -0.18"}, "changes_of_bonds_with_those_moves": {"P#2–Zn#3": -0.53, "P#2–Zn#4": -0.32, "P#2–Zn#5": -0.32, "P#2–Zn#6": 1.29}, "direction_of_P#2's_move": "12° from a ⟨111⟩ direction", "by_method_with_64_sites_and_one_k_point_cm⁻¹": {"r²SCAN": 323, "HSE06": 324, "PBEsol": 313, "RPBE": 323}, "methods'_range_as_%_of_their_mean": 3.4}, {"r²SCAN_wavenumber_cm⁻¹": 214, "degeneracy": 1, "lies": "5% above the host's phonon bands, but so near them that the longest longitudinal optical waves, which the cell lacks, may reach it", "motion": "It's mostly a motion of other atoms, with under a tenth of its kinetic energy on P#2 and Cl#1.", "shares_of_its_kinetic_energy": {"Zn#3": 0.21, "Zn#4": 0.21, "Zn#5": 0.21, "Zn#6": 0.16}, "moves_for_a_longest_of_1": {"Cl#1": "0.07 -0.03 -0.07", "P#2": "-0.17 0.20 0.16", "Zn#3": "-0.44 0.79 0.42", "Zn#4": "-0.59 -0.55 -0.60", "Zn#5": "0.60 -0.54 0.59", "Zn#6": "0.53 0.46 -0.52", "Zn#8": "-0.09 -0.04 0.10", "Zn#9": "-0.10 -0.04 0.10", "Te#10": "-0.09 -0.09 0.00", "Te#11": "0.10 0.08 -0.02", "Te#12": "-0.01 0.09 0.09", "Te#13": "0.00 -0.09 0.09"}, "changes_of_bonds_with_those_moves": {"P#2–Zn#3": 0.69, "P#2–Zn#4": 1.11, "P#2–Zn#5": 1.11, "P#2–Zn#6": 0.94, "Cl#1–Zn#7": 0.13}}, {"r²SCAN_wavenumber_cm⁻¹": 153, "degeneracy": 1, "lies": "in the gap between the host's phonon bands, from 142 to 164 cm⁻¹", "motion": "It's mostly a motion of other atoms, with under a tenth of its kinetic energy on P#2 and Cl#1.", "shares_of_its_kinetic_energy": {"Zn#5": 0.17, "Zn#4": 0.15, "Zn#6": 0.12, "Zn#3": 0.05}, "moves_for_a_longest_of_1": {"Cl#1": "0.18 0.00 -0.17", "P#2": "-0.23 0.27 0.22", "Zn#3": "-0.07 0.54 0.01", "Zn#4": "0.60 -0.67 0.34", "Zn#5": "-0.25 -0.67 -0.70", "Zn#6": "-0.41 0.58 0.43", "Zn#7": "-0.10 -0.18 0.09", "Zn#8": "0.09 0.01 0.05", "Zn#9": "-0.03 -0.01 -0.08", "Te#10": "-0.10 -0.06 -0.04", "Te#11": "0.01 0.06 -0.01", "Te#12": "-0.13 0.08 0.08", "Te#13": "0.04 -0.06 0.09"}, "changes_of_bonds_with_those_moves": {"Cl#1–Zn#7": 0.17}}, {"r²SCAN_wavenumber_cm⁻¹": 150, "degeneracy": 1, "lies": "in the gap between the host's phonon bands, from 142 to 164 cm⁻¹", "motion": "It's mostly a motion of other atoms, with under a tenth of its kinetic energy on P#2 and Cl#1.", "shares_of_its_kinetic_energy": {"Zn#4": 0.09, "Te#11": 0.09, "Zn#3": 0.07, "Zn#6": 0.06, "Zn#5": 0.05, "P#2": 0.03, "Cl#1": 0.02, "Zn#9": 0.02, "Zn#7": 0.02, "Zn#8": 0.02}, "moves_for_a_longest_of_1": {"Cl#1": "0.47 0.05 -0.50", "P#2": "-0.44 0.59 0.43", "Zn#3": "-0.19 0.91 0.11", "Zn#4": "0.55 0.75 -0.37", "Zn#5": "-0.03 0.76 -0.15", "Zn#6": "-0.13 -0.79 -0.32", "Zn#7": "-0.23 0.37 0.24", "Zn#8": "0.24 -0.33 0.26", "Zn#9": "-0.33 -0.29 -0.24", "Te#10": "0.07 0.20 0.18", "Te#11": "-0.51 -0.25 0.40", "Te#12": "-0.04 -0.08 -0.12", "Te#13": "-0.07 0.07 0.10"}, "changes_of_bonds_with_those_moves": {"P#2–Zn#4": -0.22, "P#2–Zn#5": -0.22, "P#2–Zn#6": -0.19, "Cl#1–Zn#7": 0.98, "Cl#1–Zn#8": 0.46, "Cl#1–Zn#9": 0.44}, "isotopes_in_r²SCAN": [{"change": "³⁷Cl in place of ³⁵Cl at Cl#1", "wavenumber_cm⁻¹": 150, "shift_cm⁻¹": -0.1}]}, {"r²SCAN_wavenumber_cm⁻¹": 148, "degeneracy": 1, "lies": "in the gap between the host's phonon bands, from 142 to 164 cm⁻¹", "motion": "It's mostly a motion of other atoms, with under a tenth of its kinetic energy on P#2 and Cl#1.", "shares_of_its_kinetic_energy": {"Zn#4": 0.2, "Te#12": 0.12, "Te#11": 0.07, "Zn#5": 0.04, "Zn#3": 0.03, "Zn#9": 0.03, "Zn#7": 0.03, "Zn#8": 0.02}, "moves_for_a_longest_of_1": {"Cl#1": "0.08 -0.11 -0.15", "P#2": "0.22 -0.26 -0.22", "Zn#3": "0.12 -0.37 -0.14", "Zn#4": "0.60 -0.21 -0.77", "Zn#5": "0.36 -0.22 -0.21", "Zn#6": "-0.14 0.18 -0.20", "Zn#7": "-0.21 0.20 0.21", "Zn#8": "0.20 -0.20 0.18", "Zn#9": "-0.26 -0.19 -0.24", "Te#10": "0.00 0.08 -0.05", "Te#11": "-0.35 -0.12 0.20", "Te#12": "-0.22 0.35 0.36", "Te#13": "0.16 -0.03 0.12"}, "changes_of_bonds_with_those_moves": {"Cl#1–Zn#7": 0.54, "Cl#1–Zn#8": 0.3, "Cl#1–Zn#9": 0.29}}, {"r²SCAN_wavenumber_cm⁻¹": 147, "degeneracy": 1, "lies": "in the gap between the host's phonon bands, from 142 to 164 cm⁻¹", "motion": "It's mostly a motion of other atoms, with under a tenth of its kinetic energy on P#2 and Cl#1.", "shares_of_its_kinetic_energy": {"Zn#4": 0.14, "Zn#7": 0.1, "Zn#5": 0.06, "Te#10": 0.06, "Zn#6": 0.06, "Zn#9": 0.04, "Te#12": 0.04, "Zn#8": 0.03, "Te#11": 0.03}, "moves_for_a_longest_of_1": {"Cl#1": "0.04 0.34 -0.13", "P#2": "0.28 0.12 -0.28", "Zn#3": "0.06 -0.16 -0.08", "Zn#4": "-0.51 -0.16 0.84", "Zn#5": "-0.58 -0.21 0.21", "Zn#6": "0.59 0.23 -0.03", "Zn#7": "-0.48 0.53 0.48", "Zn#8": "0.28 -0.28 0.26", "Zn#9": "-0.28 -0.34 -0.28", "Te#10": "-0.33 -0.18 -0.26", "Te#11": "-0.01 0.25 -0.21", "Te#12": "0.21 -0.20 -0.21", "Te#13": "0.09 0.00 0.13"}, "changes_of_bonds_with_those_moves": {"Cl#1–Zn#7": 0.73, "Cl#1–Zn#8": 0.7, "Cl#1–Zn#9": 0.64}}, {"r²SCAN_wavenumber_cm⁻¹": 145, "degeneracy": 1, "lies": "in the gap between the host's phonon bands, from 142 to 164 cm⁻¹", "motion": "It's mostly a motion of other atoms, with under a tenth of its kinetic energy on P#2 and Cl#1.", "shares_of_its_kinetic_energy": {"Zn#6": 0.43, "Te#13": 0.15, "Te#10": 0.12, "Zn#4": 0.07, "Te#12": 0.03, "Zn#5": 0.02}, "moves_for_a_longest_of_1": {"Cl#1": "-0.02 0.05 0.01", "P#2": "0.13 -0.01 0.09", "Zn#4": "-0.08 -0.01 0.38", "Zn#5": "0.21 -0.04 0.06", "Zn#6": "-0.70 0.04 -0.71", "Zn#7": "-0.10 0.04 -0.04", "Zn#9": "0.01 0.00 -0.05", "Te#10": "0.20 0.21 0.21", "Te#11": "0.04 0.05 -0.06", "Te#12": "0.09 -0.12 -0.11", "Te#13": "0.25 -0.24 0.23"}}], "light_atoms_in_r²SCAN": [{"atom": "P#2", "neighbours_Å": {"Zn#3": 2.278, "Zn#4": 2.327, "Zn#5": 2.328, "Zn#6": 2.338}, "principal_axes": [{"axis": "-0.22 0.95 0.22", "force_constant_eV/Å²": 12.8, "own_wavenumber_cm⁻¹": 335, "quartiles_cm⁻¹": [370, 370, 370]}, {"axis": "-0.71 0.00 -0.71", "force_constant_eV/Å²": 11.3, "own_wavenumber_cm⁻¹": 315, "quartiles_cm⁻¹": [350, 350, 350]}, {"axis": "0.67 0.31 -0.67", "force_constant_eV/Å²": 9.38, "own_wavenumber_cm⁻¹": 287, "quartiles_cm⁻¹": [320, 320, 320]}]}, {"atom": "Cl#1", "neighbours_Å": {"Zn#7": 2.564, "Zn#8": 2.606, "Zn#9": 2.615}, "principal_axes": [{"axis": "-0.49 0.76 0.43", "force_constant_eV/Å²": 2.22, "own_wavenumber_cm⁻¹": 132, "quartiles_cm⁻¹": [130, 130, 130]}, {"axis": "-0.65 0.00 -0.76", "force_constant_eV/Å²": 1.96, "own_wavenumber_cm⁻¹": 124, "quartiles_cm⁻¹": [120, 120, 120]}, {"axis": "0.58 0.65 -0.49", "force_constant_eV/Å²": 1.55, "own_wavenumber_cm⁻¹": 110, "quartiles_cm⁻¹": [100, 110, 120]}]}], "bonds_by_method_with_64_sites_and_one_k_point_Å": {"mean from P#2 to Zn#3, Zn#4, Zn#5 and Zn#6": {"r²SCAN": 2.318, "HSE06": 2.325, "PBEsol": 2.322, "RPBE": 2.323}, "mean from Cl#1 to Zn#7, Zn#8 and Zn#9": {"r²SCAN": 2.593, "HSE06": 2.592, "PBEsol": 2.583, "RPBE": 2.606}}, "host_crystal": {"primitive_cell_Å": ["3.0570 -3.0570 0.0000", "-3.0570 0.0000 -3.0570", "3.0570 3.0570 0.0000"], "supercell_matrices": {"64 sites": [[-2, -4, -2], [-2, 0, 2], [-2, 0, -2]]}}, "run_times": ["r²SCAN relaxation, force constants and local modes, in VASP, in the small cell, on a 2×2×2 k-mesh (64 atoms): 14,948 s on 32 vCPUs (AMD EPYC).", "r²SCAN relaxation and displacements, in VASP, in the small cell (64 atoms): 1,416 s on 16 vCPUs (Intel Xeon).", "HSE06 relaxation and displacements, in VASP, in the small cell (64 atoms): 2,903 s on 32 vCPUs (Intel Xeon).", "PBEsol relaxation and displacements, in VASP, in the small cell (64 atoms): 1,752 s on 16 vCPUs (AMD EPYC).", "RPBE relaxation and displacements, in VASP, in the small cell (64 atoms): 1,216 s on 16 vCPUs (AMD EPYC).", "r²SCAN single point at another spin, in VASP, in the small cell (64 atoms): 165 s on 32 vCPUs (Intel Xeon)."]}